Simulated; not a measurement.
{"material": "F-43m GaP(100) on Fd-3m MgIn₂S₄(100)", "family": "junctions of semiconductors and insulators", "design": {"substrate": "MgIn2S4", "film": "GaP", "fit": 1}, "method": "One abrupt interface between two stoichiometric slabs in vacuum, at 0 K, with the film strained to the substrate. Indices are on the axes of each space group's standard setting. Each crystal was relaxed beforehand in r²SCAN+rVV10 in VASP. The learned potential PET-MAD ranked its faces and endings, and with D3 chose the arrangement, and but for magnetic metals and some other magnets set the film's thinning and inner displacements and each slab's far face, which DFT holds as they are. r²SCAN+rVV10 in our DFT code (PAW, 480 eV, dipole correction) relaxed up to 6 Å on each side of the interface, and the same atoms of each slab alone, for up to three pairs of endings. The values are those of the pair with the highest work of separation less the cost of its two cuts, which is the potential's less what the bare slabs gain in DFT. Band edges are those of the unstrained bulk crystals in HSE06, plus any spin–orbit shift from r²SCAN in VASP, lined up by the atoms' potentials in each slab's middle, and followed to the interface along any field there.", "check_against_measurements": {"summary": "The valence offsets were compared with published measurements on 103 pairs, whatever face was measured, and the conduction offsets on 40, many of them derived from measured gaps. They were 0.91 and 0.93 eV off (root mean square). Half of the valence offsets were within 0.38 eV, but 19 missed by over 1 eV, and the worst by 3.9 eV. Sorted afterwards, those with a face that is said to be made neutral by a partly filled plane, or with a warning of a field, did no better than predicting no change, and those with a gap of over 6 eV were about 1.2 eV off. The work and the dipole are unchecked. About a fifth of the library was added after this comparison: most of its magnets, ordered alloys and semimetals, every crystal of over 24 atoms, and those with Pr, Nd or a noble gas.", "properties": {"valence offset": {"bar": "missed, with a mean error in a change of 0.92 eV, against a bar of 0.35 and 1.76 for predicting no change", "least_change_taken_as_resolved": "0.95 eV"}, "conduction offset": {"bar": "missed, with a mean error in a change of 0.70 eV, against a bar of 0.35 and 1.42 for predicting no change", "least_change_taken_as_resolved": "0.95 eV"}}}, "known_limit": "Our DFT code often warns that a k-mesh, which is shifted off Γ, lacks the crystal's symmetry. For 107 bulk crystals with that warning, the HSE06 gaps were within 0.1 eV of VASP's. Its effect on the slabs is untested.", "warnings": ["Nothing tests how far the two crystals would react in time, or whether this interface could be grown. Other faces, endings or oxygen contents can give very different values."], "caution": "Some of these results are doubtful; see the notes after them.", "substrate": {"formula": "MgIn2S4", "space_group": "Fd-3m", "lattice_lengths_A": [10.764, 10.764, 10.764], "face": "(100)", "cells_in_the_ending": 1, "outer_planes_before_relaxing": "InS₂, Mg at 1.4 Å, In₂S₄ at 2.8 Å (the cut goes through a plane of In₂S₄, and leaves it partly filled, with InS₂)", "on_the_relaxed_bare_face": "each element's outermost atom lies at a depth of 0.0 Å for S, 0.8 Å for In and 2.1 Å for Mg", "hse06_gap_eV": 2.73, "r2scan_rvv10_gap_without_spin_orbit_coupling_eV": 2.16, "spin_orbit_coupling_included": true, "bare_ionisation_energy_eV": 7.51, "bare_electron_affinity_eV": 4.79}, "film": {"formula": "GaP", "space_group": "F-43m", "lattice_lengths_A": [5.434, 5.434, 5.434], "face": "(100)", "cells_in_the_ending": 2, "outer_planes_before_relaxing": "P, Ga₂ at 1.4 Å, P₂ at 2.7 Å", "on_the_relaxed_bare_face": "each element's outermost atom lies at a depth of 0.0 Å for P and 1.7 Å for Ga", "note": "The lattice lengths are the unstrained crystal's, and the bare levels the strained film's.", "hse06_gap_eV": 2.21, "r2scan_rvv10_gap_without_spin_orbit_coupling_eV": 1.79, "spin_orbit_coupling_included": true, "bare_ionisation_energy_eV": 6.7, "bare_electron_affinity_eV": 4.49}, "fit": "4 cells of GaP(100) on 1 of MgIn₂S₄(100), with [011] along [011], in 57.9 Å² and 105 atoms; the film is strained by −1.0% and −1.0% in the plane and +0.9% along its normal", "values": {"valence_offset_eV": 1.19, "conduction_offset_eV": 0.68, "work_of_separation_J_per_m2": 2.27, "shortest_distance_across_A": 2.32, "interface_dipole_eV": 0.38, "alignment": "staggered (type II), with the lower conduction edge in MgIn₂S₄ and the higher valence edge in GaP"}, "standard_errors": {}, "definitions": {"valence_offset_eV": "The film's valence edge less the substrate's.", "conduction_offset_eV": "The film's conduction edge less the substrate's.", "work_of_separation_J_per_m2": "The energy to part the interface into two relaxed slabs, with the film still strained.", "shortest_distance_across_A": "The shortest distance between an atom of the substrate and one of the film.", "interface_dipole_eV": "How far joining raises the film's levels against the substrate's, from where a common vacuum level puts them."}, "search": ["the learned potential PET-MAD, with D3's dispersion, relaxed 32 placings of 2 pairs of endings, and has a work of separation of 2.07 J/m² for this one", "MgIn₂S₄ ends, before relaxing and in one cell of its face, in InS₂, Mg at 1.4 Å, In₂S₄ at 2.8 Å (the cut goes through a plane of In₂S₄, and leaves it partly filled, with InS₂)", "GaP(100) is made neutral by a partly filled outer plane, and ends, before relaxing and in 2 cells of its face, in P, Ga₂ at 1.4 Å, P₂ at 2.7 Å"], "other_endings": ["in the same DFT with GaP ending in Ga, P₂ at 1.4 Å, Ga₂ at 2.7 Å, which ranks 1.17 J/m² behind: valence offset +1.64 eV, conduction offset +1.13 eV, dipole −0.63 eV and work of separation 0.74 J/m², with a bare ionisation energy of 5.25 eV for GaP and Ga–S nearest across (its joined cell's furthest atom, of Mg, moved 1.57 Å; less sure, for a rearranged joined cell)"], "bonding": "shortest distance across 2.32 Å (Ga–S, the film's atom first); contacts within 1.17 times their covalent radii and 0.7 Å of both atoms' shortest: Ga–S 6.9 per nm² at 2.32–2.42 Å, P–In 3.5 per nm² at 2.42–2.53 Å, P–Mg 1.7 per nm² at 2.46 Å", "structure": {"cell_A": [[7.612, 0.0, 0.0], [0.0, 7.612, 0.0], [0.0, 0.0, 51.84]], "symbols": "S In S Mg S S In In S S Mg S S In In S S Mg S S In In S S Mg S S In In S S Mg S S In In S S Mg S S In In S S Mg S In S P Ga Ga P P Ga Ga P P Ga Ga P P Ga Ga P P Ga Ga P P Ga Ga P P Ga Ga P P Ga Ga P P Ga Ga P P Ga Ga P P Ga Ga P P Ga Ga P P Ga Ga P P Ga Ga P", "substrate_atoms": 49, "positions_from_the_learned_potential_A": [[5.64, 0.52, 6.51], [3.84, 1.77, 7.28], [2.02, 3.24, 6.96], [6.57, 0.06, 8.65], [3.93, 5.58, 9.4], [3.9, 1.94, 9.82], [1.96, 3.84, 9.4], [5.65, 3.88, 10.02], [7.51, 2.09, 9.76], [7.6, 5.63, 9.66], [3.84, 7.39, 11.06], [5.9, 3.85, 12.49], [1.86, 3.84, 12.14], [0.11, 5.74, 12.34], [0.07, 1.94, 12.35], [1.84, 0.02, 12.43], [5.88, 7.59, 12.42], [3.81, 3.81, 13.7], [0.0, 1.8, 14.97], [0.0, 5.81, 14.97], [5.71, -0.0, 15.04], [1.9, -0.0, 15.04], [3.81, 5.81, 15.12], [3.81, 1.8, 15.12], [7.61, 3.81, 16.39], [2.01, -0.0, 17.66], [5.61, -0.0, 17.66], [3.81, 1.9, 17.73], [3.81, 5.71, 17.73], [5.61, 3.81, 17.81], [2.01, 3.81, 17.81], [0.0, 0.0, 19.08], [3.81, 5.51, 20.31], [3.81, 2.07, 20.33], [1.83, 3.79, 20.4], [5.78, 3.79, 20.4], [7.61, 1.95, 20.64], [0.0, 5.64, 20.58], [3.8, 7.58, 21.46], [5.83, 3.86, 23.03], [1.78, 3.86, 23.04], [0.01, 5.79, 23.27], [7.61, 2.03, 23.41], [1.9, 0.02, 23.07], [5.72, 0.01, 23.07], [3.81, 3.66, 24.31], [7.61, 5.29, 25.9], [3.81, 7.4, 24.67], [3.8, 1.88, 26.02], [5.7, 3.65, 45.33], [5.71, 5.1, 43.63], [5.7, 2.2, 43.63], [3.8, 1.75, 42.33], [7.61, 1.75, 42.33], [7.58, 7.46, 40.94], [0.02, 3.65, 40.94], [5.7, 3.65, 39.59], [5.71, 7.46, 39.56], [1.9, 1.75, 38.21], [5.71, 1.75, 38.21], [3.8, 1.75, 36.83], [7.61, 1.75, 36.83], [3.8, 3.65, 35.46], [7.61, 3.65, 35.46], [5.71, 3.65, 34.09], [5.71, 7.46, 34.09], [1.9, 1.75, 32.72], [5.71, 1.75, 32.72], [3.8, 1.74, 31.35], [7.61, 1.75, 31.37], [7.61, 7.48, 29.99], [3.81, 7.44, 29.97], [5.74, 3.66, 28.63], [5.72, 7.5, 28.62], [1.72, 1.8, 27.23], [5.89, 1.8, 27.23], [7.61, 1.25, 25.81], [1.89, 7.46, 45.33], [1.9, 1.29, 43.63], [1.9, 6.0, 43.63], [7.61, 5.55, 42.33], [3.8, 5.55, 42.33], [3.78, 3.65, 40.94], [3.83, 7.45, 40.94], [1.9, 7.46, 39.59], [1.9, 3.65, 39.56], [5.71, 5.55, 38.21], [1.9, 5.55, 38.21], [7.61, 5.55, 36.83], [3.8, 5.55, 36.83], [7.61, 7.46, 35.46], [3.8, 7.46, 35.46], [1.9, 7.46, 34.09], [1.9, 3.65, 34.09], [5.71, 5.55, 32.72], [1.9, 5.55, 32.72], [7.61, 5.57, 31.36], [3.8, 5.54, 31.34], [3.8, 3.63, 29.97], [7.61, 3.65, 30.02], [1.89, 7.5, 28.61], [1.87, 3.66, 28.63], [5.76, 5.58, 27.28], [1.84, 5.58, 27.28], [3.8, 5.41, 26.03]], "relaxed_positions_A": [[5.64, 0.52, 6.51], [3.84, 1.77, 7.28], [2.02, 3.24, 6.96], [6.57, 0.06, 8.65], [3.93, 5.58, 9.4], [3.9, 1.94, 9.82], [1.96, 3.84, 9.4], [5.65, 3.88, 10.02], [7.51, 2.09, 9.76], [7.6, 5.63, 9.66], [3.84, 7.39, 11.06], [5.9, 3.85, 12.49], [1.86, 3.84, 12.14], [0.11, 5.74, 12.34], [0.07, 1.94, 12.35], [1.84, 0.02, 12.43], [5.88, 7.59, 12.42], [3.81, 3.81, 13.7], [0.0, 1.8, 14.97], [0.0, 5.81, 14.97], [5.71, 0.0, 15.04], [1.9, 0.0, 15.04], [3.81, 5.81, 15.12], [3.81, 1.8, 15.12], [7.61, 3.81, 16.39], [2.01, 0.0, 17.66], [5.61, 0.0, 17.66], [3.81, 1.9, 17.73], [3.81, 5.71, 17.73], [5.61, 3.81, 17.81], [2.01, 3.81, 17.81], [0.0, 0.0, 19.08], [3.81, 5.52, 20.3], [3.81, 2.06, 20.33], [1.83, 3.79, 20.42], [5.78, 3.79, 20.42], [7.61, 1.96, 20.62], [0.0, 5.64, 20.57], [3.8, 7.58, 21.47], [5.83, 3.87, 23.04], [1.78, 3.87, 23.04], [0.0, 5.8, 23.29], [7.61, 2.05, 23.44], [1.89, 0.03, 23.07], [5.72, 0.02, 23.06], [3.81, 3.65, 24.32], [7.61, 5.23, 25.9], [3.81, 7.41, 24.69], [3.8, 1.88, 26.03], [5.7, 3.65, 45.37], [5.71, 5.1, 43.67], [5.7, 2.2, 43.68], [3.8, 1.74, 42.38], [7.61, 1.74, 42.38], [7.58, 7.45, 40.99], [0.02, 3.65, 40.98], [5.7, 3.65, 39.63], [5.71, 7.45, 39.6], [1.9, 1.75, 38.25], [5.71, 1.75, 38.25], [3.8, 1.75, 36.88], [7.61, 1.75, 36.88], [3.8, 3.65, 35.51], [7.61, 3.65, 35.51], [5.71, 3.65, 34.14], [5.71, 7.46, 34.14], [1.9, 1.75, 32.77], [5.71, 1.75, 32.77], [3.8, 1.74, 31.38], [7.61, 1.75, 31.41], [7.61, 7.47, 30.02], [3.8, 7.44, 30.0], [5.73, 3.66, 28.65], [5.72, 7.49, 28.63], [1.72, 1.79, 27.25], [5.89, 1.79, 27.25], [7.61, 1.21, 25.82], [1.89, 7.46, 45.37], [1.9, 1.29, 43.67], [1.9, 6.0, 43.68], [7.61, 5.55, 42.38], [3.8, 5.55, 42.38], [3.78, 3.65, 40.99], [3.83, 7.45, 40.98], [1.9, 7.45, 39.63], [1.9, 3.65, 39.6], [5.71, 5.55, 38.25], [1.9, 5.55, 38.25], [7.61, 5.55, 36.88], [3.8, 5.55, 36.88], [7.61, 7.46, 35.51], [3.8, 7.46, 35.51], [1.9, 7.46, 34.14], [1.9, 3.65, 34.14], [5.71, 5.55, 32.77], [1.9, 5.55, 32.77], [7.61, 5.56, 31.39], [3.8, 5.54, 31.38], [3.8, 3.64, 30.0], [7.61, 3.65, 30.05], [1.89, 7.49, 28.63], [1.88, 3.66, 28.65], [5.78, 5.57, 27.29], [1.83, 5.57, 27.29], [3.8, 5.4, 26.04]], "largest_force_eV_per_A": 0.054}, "notes_on_the_results": {"warnings": ["MgIn₂S₄'s bare levels, and so the dipole, are those of its partly filled plane, and may be far from a real surface's. So may the line-up, where the crystals hardly bond.", "Alone, the slab of GaP has states deep in its gap, as a face that isn't fully reconstructed does. Its bare levels, the dipole and the work may therefore be far from a real surface's, and so may the line-up where the crystals hardly bond.", "The joined cell has rearranged, moving an atom of In in MgIn₂S₄ by 2.2 Å, and another search could end elsewhere.", "The crystals have begun to react or mix, and the values include that. These atoms have lost at least half of their shortest bonds to their own crystal, and are bonded to the other: 1 S of MgIn₂S₄ (from In to Ga)."]}, "run_times": ["structure search with the learned potential PET-MAD and D3 (105 atoms): 240 s on 16 vCPUs (AMD EPYC).", "r²SCAN+rVV10 potentials and edges of a bulk crystal in our DFT code, 2 runs (2 to 14 atoms): 3 to 9 s each on 16 vCPUs (AMD EPYC).", "HSE06 band edges of a bulk crystal in our DFT code, 2 runs (2 to 14 atoms): 8 to 21 s each on 16 vCPUs (Intel Xeon).", "r²SCAN+rVV10 relaxation of a slab in our DFT code, 5 runs (49 to 105 atoms): 47 to 124 s each on 16 vCPUs (AMD EPYC, Intel Xeon).", "r²SCAN+rVV10 single point of a slab in our DFT code, 5 runs (49 to 105 atoms): 32 to 123 s each on 16 vCPUs (AMD EPYC)."]}